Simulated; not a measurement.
{"property": "segregation of a dopant, solute or vacancy to a planar fault", "host": "RuAl", "host_structure": "B2", "fault": "antiphase boundary on (1 1 2), with a shift of 1/2[1 1 -1]", "guest": "Ti on a site of Al", "series": ["Guests on sites of Al at the antiphase boundary on (1 1 2), with a shift of 1/2[1 1 -1] in B2 RuAl"], "definition": "A segregation energy is that of the cell with the guest at a site, less that with it at the reference, 11.6 Å from the fault's middle. A negative one means that the fault binds the guest. As the clean fault relaxed, its two sides moved 0.5 Å sideways from the ideal structure's.", "method": "r²SCAN, with plane waves and PAW, in a fixed periodic cell of 160 sites, in which the faults lie 24 Å apart and the guest 8.4 Å from its images. The learned potential PET-MAD, which knows no charge, relaxed 15 starts, with the guest or its neighbours pushed off each site. r²SCAN relaxed every atom, from each ideal site, keeping each start's symmetry. The plane waves faded out smoothly about a cutoff of 450 eV, with Gaussian smearing of 0.2 eV, and energies are taken to zero width. It was relaxed on 3×3×1 k-points, and its energy is on 9×7×2. The DFT code's search for lower electronic states ran on each final structure, on the coarser mesh, and included magnetic ones. PBEsol and RPBE repeated the main sites as single points on r²SCAN's structures, at 360 and 360 eV. The structures were scaled by 0.998 for PBEsol and 1.013 for RPBE, which brings the pure host to that functional's own volume. There is no spin–orbit coupling, and no vibration or temperature. Neighbours are listed out to 3.15 Å, or to 1.22 times the nearest one's distance if that is more.", "known_errors": "These segregation energies haven't been checked against measurements. Wider or longer cells, or denser k-meshes, moved the energies of ten substitutional solutes in nonmagnetic elemental metals by 0.005 eV (5%) on average, and at most by 0.02. Larger cells weren't tried in compounds. A search with three times the starts and no symmetry changed one of 13 cases drawn at random, none of them an interstitial, by over 0.01 eV. That was Ni in TiN, by 0.06, which can leave its site in several directions. A metal's expansion is an estimate, corrected by the finer mesh's stress and a guessed stiffness, and can differ by 0.05 Å from its relaxed structure's.", "segregation_energy_on_the_site_nearest_the_fault's_middle_eV": {"r2SCAN": 0.032, "PBEsol": 0.014, "RPBE": 0.062}, "agreement": "The methods agree on the sign. They span 0.048, or 133% of their mean size.", "sites": [{"height_ang": -0.69, "segregation_energy_eV": {"r2SCAN": 0.032, "PBEsol": 0.014, "RPBE": 0.062}, "r2SCAN": {"without_the_guest": {"neighbours_ang": "1 Ru at 2.486, 2 Ru at 2.511, 1 Ru at 2.580, 1 Ru at 2.591, 2 Al at 2.611, 1 Ru at 2.814, 3 Al at 2.938, 1 Al at 2.968", "bader_charge_e": 1.97}, "neighbours_ang": "2 Ru at 2.501, 1 Ru at 2.510, 1 Ru at 2.536, 1 Ru at 2.615, 2 Al at 2.681, 1 Al at 2.921, 1 Al at 2.926, 1 Ru at 2.963, 2 Al at 2.982", "move_off_the_site_ang": 0.13, "bader_charge_e": 1.34, "segregation_on_the_coarser_mesh_eV": 0.031}}, {"height_ang": -1.89, "segregation_energy_eV": {"r2SCAN": 0.181, "PBEsol": 0.168, "RPBE": 0.191}, "r2SCAN": {"without_the_guest": {"neighbours_ang": "2 Ru at 2.516, 1 Ru at 2.557, 1 Ru at 2.589, 1 Ru at 2.594, 2 Ru at 2.650, 1 Al at 2.876, 1 Ru at 2.903, 2 Al at 2.937, 1 Al at 2.968, 2 Al at 3.023", "bader_charge_e": 2.05}, "neighbours_ang": "2 Ru at 2.517, 1 Ru at 2.535, 1 Ru at 2.582, 1 Ru at 2.618, 2 Ru at 2.660, 1 Al at 2.878, 3 Al at 2.954, 1 Ru at 2.985, 2 Al at 3.017", "move_off_the_site_ang": 0.04, "bader_charge_e": 1.44, "segregation_on_the_coarser_mesh_eV": 0.176}}, {"height_ang": -3.09, "segregation_energy_eV": {"r2SCAN": 0.084}, "r2SCAN": {"without_the_guest": {"neighbours_ang": "1 Ru at 2.551, 2 Ru at 2.568, 1 Ru at 2.580, 1 Ru at 2.589, 1 Ru at 2.643, 2 Ru at 2.648, 1 Al at 2.940, 1 Al at 2.945, 2 Al at 2.952, 2 Al at 3.023", "bader_charge_e": 2.1}, "neighbours_ang": "1 Ru at 2.536, 2 Ru at 2.566, 2 Ru at 2.604, 2 Ru at 2.688, 1 Ru at 2.705, 1 Al at 2.917, 2 Al at 2.946, 1 Al at 2.979, 2 Al at 3.027", "move_off_the_site_ang": 0.04, "bader_charge_e": 1.49, "segregation_on_the_coarser_mesh_eV": 0.051}}, {"height_ang": -10.35, "segregation_energy_eV": {"r2SCAN": 0.001}, "r2SCAN": {"without_the_guest": {"neighbours_ang": "8 Ru at 2.583, 3 Al at 2.982, 3 Al at 2.985", "bader_charge_e": 2.12}, "neighbours_ang": "4 Ru at 2.604, 4 Ru at 2.609, 6 Al at 2.979", "move_off_the_site_ang": 0.0, "bader_charge_e": 1.5, "segregation_on_the_coarser_mesh_eV": -0.008}}, {"height_ang": -11.57, "role": "the reference", "stands_at_eV": 0.0, "r2SCAN": {"without_the_guest": {"neighbours_ang": "8 Ru at 2.583, 5 Al at 2.982, 1 Al at 2.985", "bader_charge_e": 2.12}, "neighbours_ang": "2 Ru at 2.603, 6 Ru at 2.608, 6 Al at 2.979", "move_off_the_site_ang": 0.0, "bader_charge_e": 1.5}}], "relaxation_volume_at_the_reference_from_the_cell's_pressure_r2SCAN_ang3": 2.4, "clean_fault_r2SCAN": {"energy_mJ_per_m2": 942, "expansion_along_the_normal_ang": 0.1, "volume_for_each_site_ang3": 13.33}, "perfect_crystal_r2SCAN": {"space_group": "Pm-3m (221)", "unstrained_cell_to_which_the_indices_refer": {"a_ang": 2.983, "b_ang": 2.983, "c_ang": 2.983, "alpha": 90.0, "beta": 90.0, "gamma": 90.0}, "bulk_modulus_at_fixed_shape_and_sites_GPa": 220}, "structures_r2SCAN": {"about": "The atoms are those nearest the guest, in Å from it, with z along the fault's normal.", "cell_ang": [[8.438, 0.0, 0.0], [0.0, 10.334, 0.0], [0.0, -1.344, 24.459]], "at_a_height_of_-0.69_ang": ["Ti 0.000 0.000 0.000", "Ru 2.109 -0.849 -1.041", "Ru -2.109 -0.849 -1.041", "Ru 0.000 0.935 -2.330", "Ru 0.000 -2.535 0.083", "Ru 0.000 2.612 0.127", "Al 2.113 0.606 1.535", "Al -2.113 0.606 1.535", "Al 0.000 -1.087 2.711", "Al 0.000 -1.643 -2.421", "Ru 0.000 1.501 2.555", "Al 2.108 1.743 -1.187", "Al -2.108 1.743 -1.187", "Ru 2.099 -1.980 1.377", "Ru -2.099 -1.980 1.377", "Ru 2.111 3.158 1.415", "Ru -2.111 3.158 1.415", "Al 2.117 0.093 -3.573", "Al -2.117 0.093 -3.573", "Al 2.121 -3.433 -1.211", "Al -2.121 -3.433 -1.211", "Al 4.219 0.069 0.024", "Al 0.000 3.537 -2.382", "Ru 2.112 -0.300 3.850", "Ru -2.112 -0.300 3.850", "Ru 0.000 -3.669 2.503"], "at_the_reference": ["Ti 0.000 0.000 0.000", "Ru 0.000 2.602 0.002", "Ru 0.000 -2.603 0.000", "Ru -2.127 0.872 1.231", "Ru -2.126 -0.869 -1.233", "Ru 2.127 0.872 1.231", "Ru 2.126 -0.869 -1.233", "Ru 0.000 -0.868 2.462", "Ru 0.000 0.870 -2.462", "Al -2.107 -1.717 1.215", "Al 2.107 -1.717 1.215", "Al 0.000 -1.719 -2.432", "Al 0.000 1.719 2.434", "Al -2.108 1.720 -1.217", "Al 2.108 1.720 -1.217", "Al 4.219 -0.001 -0.001", "Al 0.000 3.452 -2.440", "Al 0.000 -3.451 2.442", "Al -2.115 -3.451 -1.221", "Al 2.115 -3.451 -1.221", "Al -2.116 0.005 3.661", "Al 2.116 0.005 3.661", "Al -2.115 3.455 1.217", "Al 2.115 3.455 1.217", "Al -2.115 0.002 -3.665", "Al 2.115 0.002 -3.665"]}, "run_times": ["r²SCAN relaxation of the perfect crystal, in the DFT code (2 atoms): 15 s on 8 vCPUs (AMD EPYC).", "a search of a boundary's structures on the learned potential PET-MAD (40 atoms): 31 s on 16 vCPUs (Intel Xeon).", "r²SCAN relaxation of a fault, with single points of it and of the perfect crystal, in the DFT code (40 atoms): 887 s on 16 vCPUs (AMD EPYC).", "a search of a guest's sites and forms on the learned potential PET-MAD (160 atoms): 69 s on 16 vCPUs (AMD EPYC).", "r²SCAN runs of the wide cell without a guest, in the DFT code, 2 runs (160 atoms): 179 to 278 s each on 16 vCPUs (AMD EPYC).", "r²SCAN relaxation and single point of a guest at one site, in the DFT code, 5 runs (160 atoms): 888 to 2,061 s each on 16 vCPUs (AMD EPYC, AMD EPYC 9R45, Intel Xeon, Intel Xeon 6975P-C).", "PBEsol search for the perfect crystal's volume, in the DFT code (2 atoms): 6 s on 8 vCPUs (AMD EPYC).", "PBEsol single points on r²SCAN's structures, in the DFT code, 3 runs (160 atoms): 659 to 933 s each on 16 vCPUs (AMD EPYC 9755, Intel Xeon 6975P-C).", "RPBE search for the perfect crystal's volume, in the DFT code (2 atoms): 9 s on 8 vCPUs (AMD EPYC).", "RPBE single points on r²SCAN's structures, in the DFT code, 3 runs (160 atoms): 717 to 938 s each on 16 vCPUs (AMD EPYC 9755, Intel Xeon, Intel Xeon 6975P-C)."]}